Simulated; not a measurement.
{"formula": "Ti6FeS2", "space_group": "P-62m", "property": "orbital make-up of the electronic states", "method": {"name": "r²SCAN, with Löwdin's projections of the states", "program": "our DFT code", "known_error": "In our tests on 61 crystals, our DFT code and VASP agreed within 0.05 eV on a centre and 1 point on a share nine times in ten, but another choice of orbitals often changes a share by 10 to 60% of itself, and typically moves a centre by 0.1 eV, or by 0.3 for an early metal's d and 0.7 for a metal's p."}, "notes": ["Our DFT code projects the states on free atoms' orbitals, made orthogonal by Löwdin's method, and our own script averages over energy, so counts and shares are approximate.", "A shell's centre is the mean energy of the middle 80% of its filled states, over all its element's atoms, and its marks are the means around their 10% and 90% points. Its count includes its share of the bonds, so a formally empty shell has one too.", "Energies are from the Fermi level, and states are counted down to −12 eV, or −17 for Ti 3d and S 3p. A shell may have gaps between its marks, so its centre is a mean and needn't be a level. Weight in a distant band can pull a mark far out, and the centre too.", "Densities of states are of both spins, and are converged to about 5%, except beside narrow peaks and in dips. Those at the Fermi level are averaged over about 0.1 eV, so beside a steep edge they take in its tail.", "The rest of the states lies in shells that aren't named, such as most elements' outer s, or in no orbital, as between the atoms. Most metals' empty p shells aren't projected on, so their neighbours' counts and shares take in part of that weight.", "The remaining notes are on the crystal's structure and ground state.", "r²SCAN can give a metal moments that are too large, or that the real one lacks, and can choose the wrong order."], "structure": {"cell": {"a": 6.768, "c": 3.273}, "sites": [["Ti", "3f", 0.4178, 0, 0], ["Ti", "3g", 0.7446, 0, 0.5], ["Fe", "1a", 0, 0, 0], ["S", "2d", "1/3", "2/3", 0.5]], "relaxed_in": "r²SCAN", "starting_structure": "a guess, made by putting other elements into a known structure and scaling its cell"}, "values": {"filled_shells": {"Ti 3d": {"electrons_per_atom": 3.0, "centre_eV": -1.64, "lower_mark_eV": -5.2, "upper_mark_eV": -0.3}, "Fe 3d": {"electrons_per_atom": 6.9, "centre_eV": -2.12, "lower_mark_eV": -2.9, "upper_mark_eV": -0.6}, "S 3p": {"electrons_per_atom": 4.6, "centre_eV": -6.11, "lower_mark_eV": -7.3, "upper_mark_eV": -3.9}}, "states_at_the_fermi_level_per_eV_per_atom": 0.68, "mean_states_per_eV_per_atom_in_ranges_from_the_fermi_level": {"−1.5 to 0 eV": 1.0, "−0.3 to 0 eV": 1.07, "0 to 0.3 eV": 0.53, "0 to 1.5 eV": 0.81}, "shares_at_the_fermi_level_percent": {"Ti 3d": 81, "Fe 3d": 10, "S 3p": 1, "the rest": 8}, "states_at_the_fermi_level_per_eV_per_atom_of_its_element": {"Ti 3d": 0.82, "Fe 3d": 0.6, "S 3p": 0.035}}, "ground_state": {"method": "r²SCAN", "program": "our DFT code", "energy_above_hull_meV_per_atom": 83, "magnetic_order": "ferromagnetic"}, "notes_on_the_results": {"notes": ["Within 1.5 eV of the Fermi level the density of states, per eV and atom and averaged over about 0.1 eV, is highest (1.50) at the upper end of that range. Within 1.5 eV of the Fermi level it is lowest (0.48) at +0.30 eV."]}, "run_times": {"this_property": ["Our DFT code, r²SCAN single point with density of states (9 atoms, 396 k-points, 2,420-point k-mesh for the density of states, spin-polarised): 56 s on 16 vCPUs (AMD EPYC)."]}}